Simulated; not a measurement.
{"series": "Adsorption of the compounds MH4 on amorphous HfO₂ with 6.7 OH per nm², beyond DFT", "what_changes": "the central atom M", "about": "These values are gathered from the members' own records, and the series may have further members that aren't given here. A pair of members is compared in the methods that have both. The methods disagree on it if two put it in opposite orders, each by more than any stated margin, and it's otherwise too close to tell if one is within that margin. Signs are counted likewise. A percentage is null where the mean size is within the margin. Agreement between methods doesn't show that they're right.", "quantities": [{"quantity": "adsorption energy, in eV", "methods_and_checks": ["Plane-wave PAW DFT, with one adsorbate in a periodic slab's cell. A learned potential proposed the poses, r²SCAN+rVV10 relaxed the best, and the other functionals took its lowest structure, which they relaxed again on metals and left as it was elsewhere, so another form may be lower in them. Each value is for the lowest structure found in which the adsorbate stays whole, counted from the clean slab and the free adsorbate, and is negative for binding. A member that reacted in every start, or in effect in its lowest structure, is missing. Reactions weren't searched for and no barrier was calculated, so a member with no remark on a lower product may be only metastable too. Members can also differ in their cell, as each one's coverage shows, and unlike surfaces in their slab's thickness and in how fully they're ended. The methods beyond DFT are single points on r²SCAN+rVV10's structures. The RPA takes the whole slab and PBEsol's orbitals, and rSE adds renormalised single excitations. A CCSD(T)-corrected value is RPA+rSE's on the slab, or failing that r²SCAN+rVV10's, plus CCSD(T)'s difference from it on a capped cluster."], "members": [{"member": "CH4", "note": "0.8 per nm²; no bond to the surface, reaching below the outermost atoms; in r²SCAN+rVV10 its class is unchecked against measurements; in RPA+rSE its class is unchecked against measurements", "RPA+rSE": -0.27, "RPA": -0.19, "r²SCAN+rVV10": -0.29, "rev-vdW-DF2": -0.24, "RPBE-D3": -0.33, "HSE06-D3": -0.34, "ωB97M-V": -0.32}, {"member": "SiH4", "note": "0.8 per nm²; H partly bonded to the surface's Hf at 2.63 Å, reaching below the outermost atoms; in r²SCAN+rVV10 its class is unchecked against measurements; in RPA+rSE its class is unchecked against measurements", "RPA+rSE": -0.41, "RPA": -0.26, "r²SCAN+rVV10": -0.4, "rev-vdW-DF2": -0.33, "RPBE-D3": -0.39, "HSE06-D3": -0.51, "ωB97M-V": -0.45}], "agreement": {"margin": 0.05, "all methods": {"on_each_member's_sign": {"agree": 2, "disagree": 0}, "on_each_pair's_order": {"agree": 1, "disagree": 0}}, "RPA against RPA+rSE": {"on_each_member's_sign": {"agree": 2, "disagree": 0}, "on_each_pair's_order": {"agree": 1, "disagree": 0}, "mean_difference": 0.115, "mean_absolute_difference_as_percent_of_the_mean_size": 33.8, "mean_absolute_difference_in_changes_between_members_as_percent_of_their_mean_size": 50.0}, "r²SCAN+rVV10 against RPA+rSE": {"on_each_member's_sign": {"agree": 2, "disagree": 0}, "on_each_pair's_order": {"agree": 1, "disagree": 0}, "mean_difference": -0.005, "mean_absolute_difference_as_percent_of_the_mean_size": 4.4, "mean_absolute_difference_in_changes_between_members_as_percent_of_their_mean_size": 21.4}, "rev-vdW-DF2 against RPA+rSE": {"on_each_member's_sign": {"agree": 2, "disagree": 0}, "on_each_pair's_order": {"agree": 1, "disagree": 0}, "mean_difference": 0.055, "mean_absolute_difference_as_percent_of_the_mean_size": 16.2, "mean_absolute_difference_in_changes_between_members_as_percent_of_their_mean_size": 35.7}, "RPBE-D3 against RPA+rSE": {"on_each_member's_sign": {"agree": 2, "disagree": 0}, "on_each_pair's_order": {"agree": 1, "disagree": 0}, "mean_difference": -0.02, "mean_absolute_difference_as_percent_of_the_mean_size": 11.8, "mean_absolute_difference_in_changes_between_members_as_percent_of_their_mean_size": 57.1}, "HSE06-D3 against RPA+rSE": {"on_each_member's_sign": {"agree": 2, "disagree": 0}, "on_each_pair's_order": {"agree": 1, "disagree": 0}, "mean_difference": -0.085, "mean_absolute_difference_as_percent_of_the_mean_size": 25.0, "mean_absolute_difference_in_changes_between_members_as_percent_of_their_mean_size": 21.4}, "ωB97M-V against RPA+rSE": {"on_each_member's_sign": {"agree": 2, "disagree": 0}, "on_each_pair's_order": {"agree": 1, "disagree": 0}, "mean_difference": -0.045, "mean_absolute_difference_as_percent_of_the_mean_size": 13.2, "mean_absolute_difference_in_changes_between_members_as_percent_of_their_mean_size": 7.1}}}]}